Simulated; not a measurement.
{"formula": "La7Hf", "space_group": "Fm-3m", "property": "plasma frequency and Fermi velocity", "method": {"name": "r²SCAN", "program": "The DFT code and BoltzTraP2 26.3.1", "known_error": "In our tests on 28 metals, its plasma frequencies missed the measured ones by 13% in the median and were mostly too high, most of all in the magnets Fe and FeSn, at 1.7 and 2.6 times the measured."}, "notes": ["The sums over the Fermi surface are at 300 K, without spin–orbit coupling. The plasma frequency is Drude's, unscreened. All electrons are taken to have one mean free path λ, which isn't calculated. Correlations that make electrons heavier are left out.", "These are the figures of the magnetic order that is given, and can change much with that order."], "caution": "Some of these results are doubtful; see the notes after them.", "structure": {"cell": {"a": 10.312}, "sites": [["La", "4a", 0, 0, 0], ["La", "24d", 0, 0.25, 0.25], ["Hf", "4b", 0.5, 0.5, 0.5]], "relaxed_in": "r²SCAN", "starting_structure": "a guess, made by putting other elements into a known structure and scaling its cell"}, "values": {"plasma_frequency_eV": 3.06, "rms_fermi_velocity_1e5_m_per_s": 2.67, "resistivity_times_mean_free_path_1e-16_ohm_m2": 15.8}, "ground_state": {"method": "r²SCAN", "program": "dft", "energy_above_hull_meV_per_atom": 133, "magnetic_order": "antiferromagnetic", "kind_of_order_is_decided_in_this_method": false}, "notes_on_the_results": {"notes": ["On their own k-mesh, these sums have 1.72 states per eV and atom at the Fermi level.", "A check of the slopes at some points suggests that the interpolation makes the plasma frequency about 3% too low.", "The remaining notes are on the crystal's structure and ground state.", "The magnetic order is undecided, since the lowest states are too close to rank with confidence. Only some starts reach its moments, and DFT often gives such a metal moments that the real one lacks, so this one's may not be real."]}, "run_times": {"this_property": ["r²SCAN single point with band energies, 56 runs (16 atoms, 256 k-points, spin-polarised): from 98 s (bands at 28 k-points) to 4.7 min (bands at 579 k-points) on 16 vCPUs (AMD EPYC), summing to 3.4 h.", "BoltzTraP2, band interpolation and Boltzmann transport, 6 runs (16 atoms, 34 bands): from 5 s (58 irreducible k-points) to 53 s (2,480 irreducible k-points) on 4 vCPUs, summing to 93 s.", "BoltzTraP2, band interpolation and Boltzmann transport, 2 runs (16 atoms, 34 bands): 3.9 min (6,944 irreducible k-points) and 22 min (14,928 irreducible k-points) on 32 vCPUs (AMD EPYC).", "Together these used 68 vCPU-hours."]}}